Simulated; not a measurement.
{"material": "Pm-3m PrCd(100) on I-42d CuPN₂(101)", "family": "metals on semiconductors and insulators", "design": {"substrate": "CuPN2", "film": "PrCd", "fit": 1}, "method": "One abrupt interface between two stoichiometric slabs in vacuum, at 0 K, with the film strained to the substrate. Indices are on the axes of each space group's standard setting. Each crystal was relaxed beforehand in r²SCAN+rVV10 in VASP. The learned potential PET-MAD ranked its faces and endings, and with D3 chose the arrangement, and but for magnetic metals and some other magnets set the film's thinning and inner displacements and each slab's far face, which DFT holds as they are. r²SCAN+rVV10 in our DFT code (PAW, 480 eV, dipole correction) relaxed up to 6 Å on each side of the interface, and the same atoms of each slab alone, for up to three pairs of endings. The values are those of the pair with the highest work of separation less the cost of its two cuts, which is the potential's less what the bare slabs gain in DFT. Band edges are those of the unstrained bulk crystals in HSE06, plus any spin–orbit shift from r²SCAN in VASP, lined up by the atoms' potentials in each slab's middle, and followed to the interface along any field there.", "check_against_measurements": {"summary": "The barriers were compared with published measurements on 249 pairs, whatever face was measured and with a pair's two barriers related by its measured gap, and were 0.45 eV off for electrons and 0.53 for holes (root mean square), with the largest misses on wide gaps. Their differences between two substrates under one metal beat predicting none, though for electrons only narrowly without the gaps of over 5 eV, but those between two metals on one substrate didn't: they were 0.44 eV off against 0.38, though 70% of those measured at 0.2 eV or more had the right sign. The works were compared with those of 62 pairs, mostly from liquid drops on ceramics or glass and then raised by 28% (the median by which the solid metals' calculated surface energies exceed their liquids' measured surface tensions), and were 0.76 J/m² too high on average, most of all on nitrides, SiC and diamond, and their differences were worse than predicting none (1.04 against 0.54 J/m²). The dipole is unchecked. Where two metals' barriers were calculated to differ by 0.65 eV or more, the measured difference was typically a third of that, so a ranking of metals is the calculation's, and may not hold in real contacts. The 25 electron barriers that were calculated at 0.6 eV or less, with 1.5 eV or more for holes, were 0.5 eV too low on average. About a fifth of the library was added after this comparison: most of its magnets, ordered alloys and semimetals, every crystal of over 24 atoms, and those with Pr, Nd or a noble gas. Eleven electron barriers with those metals, seven of them Cr's, were then 0.77 eV off, or 0.43 without Cr on BN, which was 2.2 eV too low. Three more were stopped unfinished.", "properties": {"electron barrier": {"bar": "missed, with an error in a change of substrate of 0.63 eV, against a bar of 0.40 and 1.31 for predicting no change", "least_change_taken_as_resolved": "0.65 eV"}, "hole barrier": {"bar": "missed, with an error in a change of substrate of 0.80 eV, against a bar of 0.40 and 1.71 for predicting no change", "least_change_taken_as_resolved": "0.8 eV"}}, "failed": {"a barrier's change between two metals on one substrate": "an error of 0.44 eV, against a bar of 0.40 and 0.38 for predicting no change", "work of separation": "an error in a change of 1.04 J/m², against a bar of 0.45 and 0.54 for predicting no change"}}, "known_limit": "Against measurements of liquid metals on crystals with a gap, this method's works of separation did worse than predicting no change. They are those of ideal, clean faces, and can be many times the measured ones, above all on diamond, SiC and nitrides. Our DFT code often warns that a k-mesh, which is shifted off Γ, lacks the crystal's symmetry. For 107 bulk crystals with that warning, the HSE06 gaps were within 0.1 eV of VASP's. Its effect on the slabs is untested.", "warnings": ["The 4f electrons of Pr are held in the core, as for a trivalent atom, by pslibrary's PAW files with an added f projector that was set by agreement with VASP.", "Nothing tests how far the two crystals would react in time, or whether this interface could be grown. Other faces, endings or oxygen contents can give very different values."], "caution": "Some of these results are doubtful; see the notes after them.", "substrate": {"formula": "CuPN2", "space_group": "I-42d", "lattice_lengths_A": [4.45, 4.45, 7.667], "face": "(101)", "cells_in_the_ending": 2, "outer_planes_before_relaxing": "Cu, N at 0.5 Å, Cu at 1.0 Å, P₂N₂ at 1.8 Å", "on_the_relaxed_bare_face": "each element's outermost atom lies at a depth of 0.0 Å for Cu, 0.2 Å for N and 1.5 Å for P", "hse06_gap_eV": 3.29, "r2scan_rvv10_gap_without_spin_orbit_coupling_eV": 2.12, "spin_orbit_coupling_included": true, "bare_ionisation_energy_eV": 6.27, "bare_electron_affinity_eV": 2.98}, "film": {"formula": "PrCd", "space_group": "Pm-3m", "lattice_lengths_A": [3.85, 3.85, 3.85], "face": "(100)", "cells_in_the_ending": 1, "outer_planes_before_relaxing": "Pr, Cd at 1.9 Å", "on_the_relaxed_bare_face": "each element's outermost atom lies at a depth of 0.0 Å for Pr and 1.7 Å for Cd", "note": "The lattice lengths are the unstrained crystal's, and the bare levels the strained film's.", "bare_work_function_eV": 2.78}, "fit": "5 cells of PrCd(100) on 4 of CuPN₂(101), with [02-1] along [10-1], in 78.9 Å² and 190 atoms; the film is strained by +3.4% and +3.0% in the plane and −6.8% along its normal", "values": {"electron_barrier_eV": 1.54, "hole_barrier_eV": 1.75, "work_of_separation_J_per_m2": 3.82, "shortest_distance_across_A": 2.33, "interface_dipole_eV": -1.74}, "standard_errors": {"electron_barrier_eV": 0.06, "hole_barrier_eV": 0.06, "interface_dipole_eV": 0.06}, "definitions": {"electron_barrier_eV": "The substrate's conduction edge less the Fermi level.", "hole_barrier_eV": "The Fermi level less the substrate's valence edge.", "work_of_separation_J_per_m2": "The energy to part the interface into two relaxed slabs, with the film still strained.", "shortest_distance_across_A": "The shortest distance between an atom of the substrate and one of the film.", "interface_dipole_eV": "How far joining raises the film's levels against the substrate's, from where a common vacuum level puts them.", "standard_errors": "Rough allowances for tied endings, a field in a slab, charge in r²SCAN's bands or a semimetal's gap on the k-mesh. They aren't statistical, and leave out the method's own error."}, "search": ["the learned potential PET-MAD, with D3's dispersion, relaxed 32 placings of 2 pairs of endings, and has a work of separation of 3.95 J/m² for this one", "CuPN₂(101) is made neutral by a partly filled outer plane, and ends, before relaxing and in 2 cells of its face, in Cu, N at 0.5 Å, Cu at 1.0 Å, P₂N₂ at 1.8 Å", "PrCd ends, before relaxing and in one cell of its face, in Pr, Cd at 1.9 Å", "the potential has no spin, and was given La in place of Pr"], "other_endings": [], "bonding": "shortest distance across 2.33 Å (Pr–N, the film's atom first); contacts within 1.17 times their covalent radii and 0.7 Å of both atoms' shortest: Pr–N 17.7 per nm² at 2.33–3.15 Å, Cd–Cu 5.1 per nm² at 2.59–3.00 Å, Pr–Cu 12.7 per nm² at 2.72–3.17 Å, Pr–P 3.8 per nm² at 2.81–3.14 Å", "structure": {"cell_A": [[0.0, 8.865, 0.0], [-8.9, 0.0, 0.0], [0.0, 0.0, 43.2]], "symbols": "Cu N Cu N N P P N N P P N N Cu Cu N N Cu Cu N N P P N N P P N N Cu Cu N N Cu Cu N N P P N N P P N N Cu Cu N N Cu Cu N N P P N N P P N N Cu Cu N N Cu Cu N N P P N N P P N N Cu N Cu Cu N Cu N N P P N N P P N N Cu Cu N N Cu Cu N N P P N N P P N N Cu Cu N N Cu Cu N N P P N N P P N N Cu Cu N N Cu Cu N N P P N N P P N N Cu Cu N N Cu Cu N N P P N N P P N N Cu N Cu Cd Pr Cd Pr Cd Pr Cd Pr Cd Pr Cd Pr Cd Pr Cd Pr Cd Pr Cd Pr Cd Pr Cd Pr Cd Pr Cd Pr Cd Pr", "substrate_atoms": 160, "positions_from_the_learned_potential_A": [[-4.44, 6.99, 6.67], [-2.9, 8.02, 6.79], [-4.23, 0.45, 7.49], [-1.14, 6.46, 8.12], [-3.33, 2.1, 8.1], [-2.24, 7.7, 8.19], [-4.48, 3.33, 8.1], [-3.7, 4.66, 8.78], [-1.44, 0.25, 8.73], [-4.44, 6.03, 9.2], [-2.21, 1.66, 9.17], [-3.32, 7.24, 9.44], [-1.09, 2.83, 9.44], [-4.44, 8.81, 10.13], [-2.22, 4.38, 10.08], [-0.77, 5.77, 10.67], [-2.98, 1.33, 10.65], [-2.23, 7.14, 11.13], [-4.47, 2.68, 11.11], [-1.11, 8.71, 11.93], [-3.34, 4.27, 11.92], [-2.23, 1.05, 12.06], [-4.45, 5.48, 12.07], [-3.71, 6.87, 12.57], [-1.49, 2.43, 12.57], [-4.45, 8.25, 13.05], [-2.22, 3.82, 13.05], [-3.34, 0.59, 13.2], [-1.11, 5.02, 13.2], [-4.45, 2.16, 14.01], [-2.22, 6.6, 14.01], [-0.74, 7.98, 14.49], [-2.96, 3.55, 14.49], [-2.22, 0.51, 14.97], [-4.45, 4.94, 14.97], [-1.11, 2.08, 15.78], [-3.34, 6.51, 15.78], [-2.22, 3.28, 15.93], [-4.45, 7.71, 15.93], [-3.71, 0.24, 16.41], [-1.49, 4.67, 16.41], [-4.45, 1.62, 16.9], [-2.22, 6.06, 16.9], [-3.34, 2.82, 17.05], [-1.11, 7.25, 17.05], [-4.45, 4.4, 17.86], [-2.22, 8.83, 17.86], [-0.74, 1.35, 18.34], [-2.96, 5.78, 18.34], [-2.22, 2.74, 18.82], [-4.45, 7.17, 18.82], [-1.11, 4.32, 19.63], [-3.34, 8.75, 19.63], [-2.22, 5.51, 19.78], [-4.45, 1.08, 19.78], [-3.71, 2.47, 20.26], [-1.49, 6.9, 20.26], [-4.44, 3.86, 20.72], [-2.22, 8.29, 20.74], [-3.34, 5.06, 20.91], [-1.1, 0.62, 20.92], [-4.46, 6.64, 21.72], [-2.21, 2.18, 21.68], [-0.76, 3.6, 22.19], [-2.96, 8.02, 22.18], [-2.23, 4.97, 22.67], [-4.46, 0.51, 22.71], [-1.08, 6.54, 23.41], [-3.31, 2.08, 23.38], [-2.21, 7.73, 23.61], [-4.46, 3.25, 23.54], [-3.72, 4.62, 24.11], [-1.49, 0.23, 24.19], [-4.46, 6.05, 24.61], [-2.33, 1.64, 24.68], [-3.33, 7.24, 24.67], [-1.04, 2.76, 24.81], [-2.1, 4.5, 25.23], [-0.78, 5.9, 26.04], [-2.9, 1.07, 26.78], [-8.89, 6.99, 6.67], [-7.35, 8.02, 6.79], [-8.68, 0.45, 7.49], [-5.59, 6.46, 8.12], [-7.78, 2.1, 8.1], [-6.69, 7.7, 8.19], [-0.03, 3.33, 8.1], [-8.15, 4.66, 8.78], [-5.89, 0.25, 8.73], [-8.89, 6.03, 9.2], [-6.66, 1.66, 9.17], [-7.77, 7.24, 9.44], [-5.54, 2.83, 9.44], [-8.89, 8.81, 10.13], [-6.67, 4.38, 10.08], [-5.22, 5.77, 10.67], [-7.43, 1.33, 10.65], [-6.68, 7.14, 11.13], [-0.02, 2.68, 11.11], [-5.56, 8.71, 11.93], [-7.79, 4.27, 11.92], [-6.68, 1.05, 12.06], [-0.0, 5.48, 12.07], [-8.16, 6.87, 12.57], [-5.94, 2.43, 12.57], [-8.9, 8.25, 13.05], [-6.68, 3.82, 13.05], [-7.79, 0.59, 13.2], [-5.56, 5.02, 13.2], [-8.9, 2.16, 14.01], [-6.68, 6.6, 14.01], [-5.19, 7.98, 14.49], [-7.41, 3.55, 14.49], [-6.68, 0.51, 14.97], [-8.9, 4.94, 14.97], [-5.56, 2.08, 15.78], [-7.79, 6.51, 15.78], [-6.68, 3.28, 15.93], [-8.9, 7.71, 15.93], [-8.16, 0.24, 16.41], [-5.94, 4.67, 16.41], [-8.9, 1.62, 16.9], [-6.68, 6.06, 16.9], [-7.79, 2.82, 17.05], [-5.56, 7.25, 17.05], [-8.9, 4.4, 17.86], [-6.68, 8.83, 17.86], [-5.19, 1.35, 18.34], [-7.41, 5.78, 18.34], [-6.68, 2.74, 18.82], [-8.9, 7.17, 18.82], [-5.56, 4.32, 19.63], [-7.79, 8.75, 19.63], [-6.68, 5.51, 19.78], [-8.9, 1.08, 19.78], [-8.16, 2.47, 20.26], [-5.94, 6.9, 20.26], [-0.0, 3.86, 20.74], [-6.68, 8.28, 20.76], [-7.78, 5.05, 20.91], [-5.56, 0.62, 20.92], [-8.88, 6.62, 21.68], [-6.65, 2.19, 21.63], [-5.21, 3.59, 22.14], [-7.43, 8.0, 22.21], [-6.72, 4.95, 22.71], [-0.05, 0.5, 22.76], [-5.59, 6.48, 23.48], [-7.77, 2.09, 23.31], [-6.68, 7.69, 23.65], [-8.89, 3.27, 23.6], [-8.15, 4.63, 24.19], [-5.92, 0.21, 24.13], [-0.04, 6.06, 24.61], [-6.74, 1.65, 24.57], [-7.78, 7.25, 24.81], [-5.55, 2.81, 24.67], [-7.28, 3.58, 26.02], [-4.91, 5.84, 26.13], [-4.88, 0.06, 25.83], [-1.87, 1.31, 36.53], [-4.55, 2.2, 34.77], [-1.88, 1.32, 32.86], [-4.58, 2.2, 30.98], [-1.83, 1.1, 29.12], [-4.49, 3.36, 26.83], [-7.21, 3.09, 36.53], [-0.99, 3.97, 34.77], [-7.22, 3.1, 32.86], [-0.86, 3.86, 31.05], [-6.99, 3.03, 28.79], [-0.84, 3.83, 27.56], [-0.09, 6.63, 36.53], [-2.77, 7.52, 34.77], [-0.1, 6.64, 32.86], [-2.88, 7.61, 31.14], [-0.35, 6.73, 29.44], [-2.86, 6.98, 27.12], [-5.43, 8.41, 36.53], [-8.11, 0.43, 34.77], [-5.44, 8.42, 32.86], [-7.89, 0.46, 30.64], [-5.36, 0.26, 28.41], [-8.74, 0.51, 26.27], [-3.65, 4.86, 36.53], [-6.33, 5.75, 34.77], [-3.66, 4.87, 32.86], [-6.39, 5.74, 30.93], [-3.54, 4.91, 29.55], [-6.92, 6.34, 27.15]], "relaxed_positions_A": [[-4.44, 6.99, 6.67], [-2.9, 8.02, 6.79], [-4.23, 0.45, 7.49], [-1.14, 6.46, 8.12], [-3.33, 2.1, 8.1], [-2.24, 7.7, 8.19], [-4.48, 3.33, 8.1], [-3.7, 4.66, 8.78], [-1.44, 0.25, 8.73], [-4.44, 6.03, 9.2], [-2.21, 1.66, 9.17], [-3.32, 7.24, 9.44], [-1.09, 2.83, 9.44], [-4.44, 8.81, 10.13], [-2.22, 4.38, 10.08], [-0.77, 5.77, 10.67], [-2.98, 1.33, 10.65], [-2.23, 7.14, 11.13], [-4.47, 2.68, 11.11], [-1.11, 8.71, 11.93], [-3.34, 4.27, 11.92], [-2.23, 1.05, 12.06], [-4.45, 5.48, 12.07], [-3.71, 6.87, 12.57], [-1.49, 2.43, 12.57], [-4.45, 8.25, 13.05], [-2.22, 3.82, 13.05], [-3.34, 0.59, 13.2], [-1.11, 5.02, 13.2], [-4.45, 2.16, 14.01], [-2.22, 6.6, 14.01], [-0.74, 7.98, 14.49], [-2.96, 3.55, 14.49], [-2.22, 0.51, 14.97], [-4.45, 4.94, 14.97], [-1.11, 2.08, 15.78], [-3.34, 6.51, 15.78], [-2.22, 3.28, 15.93], [-4.45, 7.71, 15.93], [-3.71, 0.24, 16.41], [-1.49, 4.67, 16.41], [-4.45, 1.62, 16.9], [-2.22, 6.06, 16.9], [-3.34, 2.82, 17.05], [-1.11, 7.25, 17.05], [-4.45, 4.4, 17.86], [-2.22, 8.83, 17.86], [-0.74, 1.35, 18.34], [-2.96, 5.78, 18.34], [-2.22, 2.74, 18.82], [-4.45, 7.17, 18.82], [-1.11, 4.32, 19.63], [-3.34, 8.75, 19.63], [-2.22, 5.51, 19.78], [-4.45, 1.08, 19.78], [-3.71, 2.47, 20.26], [-1.49, 6.9, 20.26], [-4.45, 3.86, 20.73], [-2.22, 8.29, 20.75], [-3.34, 5.06, 20.91], [-1.1, 0.62, 20.92], [-4.46, 6.64, 21.72], [-2.21, 2.17, 21.71], [-0.75, 3.6, 22.2], [-2.96, 8.03, 22.2], [-2.24, 4.95, 22.67], [-4.46, 0.52, 22.69], [-1.1, 6.55, 23.44], [-3.3, 2.11, 23.42], [-2.23, 7.74, 23.64], [-4.46, 3.26, 23.57], [-3.73, 4.65, 24.12], [-1.5, 0.24, 24.23], [-4.49, 6.06, 24.63], [-2.34, 1.65, 24.73], [-3.36, 7.26, 24.71], [-1.04, 2.77, 24.83], [-2.12, 4.5, 25.26], [-0.74, 5.94, 26.1], [-2.88, 1.09, 26.86], [-8.89, 6.99, 6.67], [-7.35, 8.02, 6.79], [-8.68, 0.45, 7.49], [-5.59, 6.46, 8.12], [-7.78, 2.1, 8.1], [-6.69, 7.7, 8.19], [-0.03, 3.33, 8.1], [-8.15, 4.66, 8.78], [-5.89, 0.25, 8.73], [-8.89, 6.03, 9.2], [-6.66, 1.66, 9.17], [-7.77, 7.24, 9.44], [-5.54, 2.83, 9.44], [-8.89, 8.81, 10.13], [-6.67, 4.38, 10.08], [-5.22, 5.77, 10.67], [-7.43, 1.33, 10.65], [-6.68, 7.14, 11.13], [-0.02, 2.68, 11.11], [-5.56, 8.71, 11.93], [-7.79, 4.27, 11.92], [-6.68, 1.05, 12.06], [-0.0, 5.48, 12.07], [-8.16, 6.87, 12.57], [-5.94, 2.43, 12.57], [-8.9, 8.25, 13.05], [-6.68, 3.82, 13.05], [-7.79, 0.59, 13.2], [-5.56, 5.02, 13.2], [-8.9, 2.16, 14.01], [-6.68, 6.6, 14.01], [-5.19, 7.98, 14.49], [-7.41, 3.55, 14.49], [-6.68, 0.51, 14.97], [-8.9, 4.94, 14.97], [-5.56, 2.08, 15.78], [-7.79, 6.51, 15.78], [-6.68, 3.28, 15.93], [-8.9, 7.71, 15.93], [-8.16, 0.24, 16.41], [-5.94, 4.67, 16.41], [-8.9, 1.62, 16.9], [-6.68, 6.06, 16.9], [-7.79, 2.82, 17.05], [-5.56, 7.25, 17.05], [-8.9, 4.4, 17.86], [-6.68, 8.83, 17.86], [-5.19, 1.35, 18.34], [-7.41, 5.78, 18.34], [-6.68, 2.74, 18.82], [-8.9, 7.17, 18.82], [-5.56, 4.32, 19.63], [-7.79, 8.75, 19.63], [-6.68, 5.51, 19.78], [-8.9, 1.08, 19.78], [-8.16, 2.47, 20.26], [-5.94, 6.9, 20.26], [-0.0, 3.86, 20.75], [-6.68, 8.28, 20.76], [-7.78, 5.05, 20.92], [-5.56, 0.62, 20.91], [-8.89, 6.62, 21.71], [-6.65, 2.19, 21.65], [-5.2, 3.59, 22.16], [-7.43, 8.01, 22.21], [-6.75, 4.95, 22.71], [-0.08, 0.52, 22.76], [-5.59, 6.48, 23.47], [-7.76, 2.1, 23.34], [-6.68, 7.7, 23.64], [-8.88, 3.28, 23.62], [-8.16, 4.65, 24.22], [-5.91, 0.22, 24.11], [-0.05, 6.08, 24.65], [-6.72, 1.64, 24.6], [-7.78, 7.27, 24.81], [-5.55, 2.82, 24.69], [-7.35, 3.57, 26.05], [-4.97, 5.84, 26.13], [-4.71, -0.0, 25.74], [-1.74, 1.21, 36.42], [-4.42, 2.09, 34.67], [-1.75, 1.22, 32.76], [-4.47, 2.16, 30.83], [-1.66, 0.98, 29.15], [-4.59, 3.43, 26.89], [-7.08, 2.98, 36.42], [-0.86, 3.87, 34.67], [-7.09, 2.99, 32.76], [-0.68, 3.74, 31.0], [-7.08, 2.81, 28.74], [-0.91, 3.82, 27.59], [0.04, 6.53, 36.42], [-2.64, 7.41, 34.67], [0.03, 6.54, 32.76], [-2.82, 7.52, 31.09], [-0.31, 6.58, 29.54], [-2.86, 6.93, 27.16], [-5.3, 8.3, 36.42], [-7.98, 0.32, 34.67], [-5.31, 8.31, 32.76], [-7.76, 0.31, 30.65], [-5.35, 0.22, 28.32], [-8.73, 0.54, 26.23], [-3.52, 4.75, 36.42], [-6.2, 5.64, 34.67], [-3.53, 4.76, 32.76], [-6.26, 5.64, 30.79], [-3.32, 4.82, 29.58], [-7.03, 6.31, 27.12]], "largest_force_eV_per_A": 0.041}, "notes_on_the_results": {"warnings": ["The slab of CuPN₂ carries a field, by which its levels are put 0.38 eV lower at the interface than in its middle. The values are less sure for that.", "Alone, the slab of CuPN₂ has states deep in its gap, as a face that isn't fully reconstructed does. Its bare levels, the dipole and the work may therefore be far from a real surface's, and so may the line-up where the crystals hardly bond.", "The joined cell has rearranged, moving an atom of Cu in CuPN₂ by 2.8 Å and an atom of Pr in PrCd by 1.4 Å, and another search could end elsewhere.", "The crystals have begun to react or mix, and the values include that. These atoms have lost at least half of their shortest bonds to their own crystal, and are bonded to the other: 1 Cu of CuPN₂ (from N to Cd).", "In the joined cell, through much of the slab of PrCd, some distances between neighbours have changed by about 0.4 Å beyond any strain, so it may no longer have the structure that is named."]}, "run_times": ["structure search with the learned potential PET-MAD and D3 (190 atoms): 572 s on 16 vCPUs (AMD EPYC).", "r²SCAN+rVV10 potentials and edges of a bulk crystal in our DFT code (8 atoms): 6 s on 16 vCPUs (AMD EPYC).", "HSE06 band edges of a bulk crystal in our DFT code (8 atoms): 8 s on 16 vCPUs (AMD EPYC).", "r²SCAN+rVV10 relaxation of a slab in our DFT code, 2 runs (160 to 190 atoms): 158 to 673 s each on 16 vCPUs (AMD EPYC, Intel Xeon).", "r²SCAN+rVV10 single point of a slab in our DFT code, 2 runs (160 to 190 atoms): 162 to 548 s each on 16 vCPUs (AMD EPYC, Intel Xeon).", "r²SCAN+rVV10 relaxation of a slab in our DFT code (30 atoms): 378 s on 16 vCPUs (Intel Xeon).", "r²SCAN+rVV10 single point of a slab in our DFT code (30 atoms): 142 s on 16 vCPUs (Intel Xeon)."]}